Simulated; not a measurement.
{"formula": "Zr3Ni2Zn3", "space_group": "P-62m", "property": "Bader charges", "method": {"name": "r²SCAN, with Bader's analysis of the density", "program": "our DFT code", "known_error": "In our tests on over 100 crystals, our DFT code's and VASP's mean charges of an element differed by 0.01 e in the median, and by about 0.3 e at most, in perchlorates, where our DFT code's match a calculation with all the electrons."}, "notes": ["A Bader charge is not an oxidation state: in a salt it's usually smaller, and in an alloy it also counts how the atoms share the space.", "Our own script averages the atoms' charges, and gives any maximum of the density on a bond between two like atoms of a non-metal or metalloid to those atoms.", "Electrons between the atoms, as in an electride, count as an atom's unless the density has a maximum there."], "structure": {"cell": {"a": 6.741, "c": 3.395}, "sites": [["Zr", "3f", 0.4144, 0, 0], ["Ni", "2d", "1/3", "2/3", 0.5], ["Zn", "3g", 0.7675, 0, 0.5]], "relaxed_in": "r²SCAN", "starting_structure": "a guess, made by putting other elements into a known structure and scaling its cell"}, "values": {"mean_charges_e": {"Zr": 1.48, "Ni": -1.34, "Zn": -0.58}, "mean_basin_volumes_Å3": {"Zr": 14.7, "Ni": 17.1, "Zn": 18.5}}, "ground_state": {"method": "r²SCAN", "program": "our DFT code", "energy_above_hull_meV_per_atom": 57, "magnetic_order": "none"}, "run_times": {"this_property": ["Our DFT code, r²SCAN single point with Bader charges (8 atoms, 960 k-points): 48 s on 4 vCPUs (AMD EPYC)."]}}